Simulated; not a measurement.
{"formula": "Mo12AlGe3", "space_group": "Pmmm", "property": "orbital make-up of the electronic states", "method": {"name": "r²SCAN, with Löwdin's projections of the states", "program": "our DFT code", "known_error": "In our tests on 61 crystals, our DFT code and VASP agreed within 0.05 eV on a centre and 1 point on a share nine times in ten, but another choice of orbitals often changes a share by 10 to 60% of itself, and typically moves a centre by 0.1 eV, or by 0.3 for an early metal's d and 0.7 for a metal's p."}, "notes": ["Our DFT code projects the states on free atoms' orbitals, made orthogonal by Löwdin's method, and our own script averages over energy, so counts and shares are approximate.", "A shell's centre is the mean energy of the middle 80% of its filled states, over all its element's atoms, and its marks are the means around their 10% and 90% points. Its count includes its share of the bonds, so a formally empty shell has one too.", "Energies are from the Fermi level, and states are counted down to −17 eV. A shell may have gaps between its marks, so its centre is a mean and needn't be a level. Weight in a distant band can pull a mark far out, and the centre too.", "Densities of states are of both spins, and are converged to about 5%, except beside narrow peaks and in dips. Those at the Fermi level are averaged over about 0.1 eV, so beside a steep edge they take in its tail.", "The rest of the states lies in shells that aren't named, such as most elements' outer s, or in no orbital, as between the atoms. Most metals' empty p shells aren't projected on, so their neighbours' counts and shares take in part of that weight."], "structure": {"cell": {"a": 4.937, "b": 4.937, "c": 9.875}, "sites": [["Mo", "2i", 0.2504, 0, 0], ["Mo", "2j", 0.2494, 0, 0.5], ["Mo", "2r", 0, 0.5, 0.1249], ["Mo", "2r", 0, 0.5, 0.3747], ["Mo", "4v", 0.5, 0.2499, 0.2502], ["Al", "1f", 0.5, 0.5, 0], ["Ge", "1h", 0.5, 0.5, 0.5], ["Ge", "2q", 0, 0, 0.2492]], "relaxed_in": "r²SCAN", "starting_structure": "a guess, made by putting other elements into another crystal's structure, and relaxing or resizing it with learned potentials"}, "values": {"filled_shells": {"Mo 4d": {"electrons_per_atom": 5.3, "centre_eV": -2.98, "lower_mark_eV": -5.3, "upper_mark_eV": -1.0}, "Al 3p": {"electrons_per_atom": 2.2, "centre_eV": -3.4, "lower_mark_eV": -5.5, "upper_mark_eV": -1.3}, "Ge 4s": {"electrons_per_atom": 1.2, "centre_eV": -10.32, "lower_mark_eV": -10.9, "upper_mark_eV": -6.7}, "Ge 4p": {"electrons_per_atom": 2.8, "centre_eV": -4.44, "lower_mark_eV": -6.0, "upper_mark_eV": -1.7}}, "states_at_the_fermi_level_per_eV_per_atom": 0.48, "mean_states_per_eV_per_atom_in_ranges_from_the_fermi_level": {"−1.5 to 0 eV": 0.58, "−0.3 to 0 eV": 0.48, "0 to 0.3 eV": 0.48, "0 to 1.5 eV": 0.68}, "shares_at_the_fermi_level_percent": {"Mo 4d": 89, "Ge 4p": 4, "Al 3p": 2, "the rest": 5}, "states_at_the_fermi_level_per_eV_per_atom_of_its_element": {"Mo 4d": 0.57, "Al 3p": 0.13, "Ge 4s": 0.009, "Ge 4p": 0.11}}, "ground_state": {"method": "r²SCAN", "program": "our DFT code", "energy_above_hull_meV_per_atom": 0, "magnetic_order": "none"}, "notes_on_the_results": {"notes": ["Within 1.5 eV of the Fermi level the density of states, per eV and atom and averaged over about 0.1 eV, is highest (1.58) at −1.45 eV. It stays above half of that from −2.23 to −1.23 eV, which reaches beyond those 1.5 eV. Within 1.5 eV of the Fermi level it is lowest (0.27) at −0.95 eV."]}, "run_times": {"this_property": ["Our DFT code, r²SCAN single point with density of states (16 atoms, 196 k-points, 1,183-point k-mesh for the density of states): 36 s on 16 vCPUs (AMD EPYC)."]}}